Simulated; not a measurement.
{"title": "Diffusion of S through CsCl-type RuSi, as an interstitial", "series": ["Light impurities in CsCl-type RuSi, between the sites", "S in silicides, between the sites"], "method": "Plane-wave PAW DFT in VASP 6.6.1, in a neutral periodic cell of the ideal crystal, of fixed size, with no spin–orbit coupling. The supercells have no spin, though PBEsol tested the guest's main structures for a moment. The learned potentials PET-OMat-S 1.0 and PET-MAD-S 1.6 proposed structures and shaped the optimiser's steps, and give none of the values. r²SCAN relaxed them with quicker settings: a coarse 2×2×2 k-mesh, a smearing of 0.2 eV, a cutoff of 400 eV, and softer PAW datasets, some with fewer semicore shells. Those also gave the guest's force constants, by central differences with the host held still. Its final energies are single points at 500 eV, with the recommended or harder datasets, on a 5×5×5 mesh in the coarse mesh's density (Harris's energy), extrapolated from a smearing of 0.1 eV to none. For those each structure was given any symmetry that it had within 0.1 Å, and stretched to those datasets' lattice, which was relaxed at 800 eV. r²SCAN+rVV10, PBEsol and RPBE gave single points at those structures on the coarse mesh, stretched to each one's own lattice (for r²SCAN+rVV10 only to first order, by the pressure), and take r²SCAN's correction for the mesh and its force constants. Each relaxed its own gases and elements.", "search": "Between them the potentials found 6 forms and tried 50 paths. r²SCAN's runs on those that could matter numbered 3 for single points, 1 for relaxations and 1 for searches for saddles. Each new saddle that converged was followed down to its ends. Twenty random cases were searched again, harder and from another seed but with the same potentials. They gave no path that was over 0.02 eV (1%) lower. The guest may push out a host atom that stays near, but the crystal has no other defect. In a real film, grain boundaries are often much faster than the lattice.", "definitions": "A migration barrier is the highest saddle of the lowest path found on which the guest can travel without end in those directions, over its lowest form. Directions are on the conventional cell's three axes. The diffusivity is a lone interstitial's, from harmonic transition-state theory for each hop found, summed over the crystal's network of them. It counts only the guest's own vibrations, and leaves out the host's, tunnelling, recrossing, expansion, melting and changes of phase. The theory fails where a barrier is under a few kT, and an error of 0.1 eV is 0.75 decades at 400 °C. The activation energy and D₀ are those of the tangent to ln D against 1/kT. The permeability is the interstitials' steady flux times a film's thickness, with 1 bar of each named gas on one side and no guest on the other. It assumes a dilute solution, surfaces in equilibrium with the gases, and that no compound of the guest forms, so under a reactive gas it's only a coefficient, to be scaled down to the guest's real activity. A relaxation volume is the defect's swelling of the crystal at a fixed shape: the rise in the cell's pressure times its volume, over the bulk modulus for an even scaling of the perfect crystal. A free crystal's can differ much where the crystal is anisotropic or its atoms shift under pressure, and a small one even in sign. The strain energy is roughly what the even swelling would release, and hasn't been taken off.", "known_errors": "We found no sound measurement for this sort of guest and host, so these values are unchecked. In tests, a still finer mesh moved barriers by up to 0.04 eV (3%) in eight cases, harder datasets at 600 eV by up to 0.01 eV (1%) in six, and a self-consistent density by as much in five. The fine mesh's own correction can be 0.2 eV (about 10%), so the path that the coarse one chose may not be quite the lowest. The cell's size wasn't tested. Relaxation volumes come from the coarse mesh, and were up to 12% off for five interstitials, and probably about 20% for copper's vacancy, though one doubtful test gave 50%. A hop that seemed to lie well under the highest had only one single point, which can miss its top.", "doubts": ["Some of these results are doubtful; see the notes after them."], "host": {"name": "CsCl-type RuSi", "structure": "CsCl type", "space_group": "Pm-3m (221)", "r²SCAN lattice constants, Å": [2.916, 2.916, 2.916], "r²SCAN bulk modulus, under a uniform stretch with no relaxation, GPa": 280, "supercell": "108 sites, about 12 Å or more from their images", "formation energy, eV per atom": {"r²SCAN": -0.64, "r²SCAN+rVV10": -0.66, "PBEsol": -0.72, "RPBE": -0.61}, "r²SCAN mean Bader charges, e": {"Ru": -0.78, "Si": 0.78}}, "traps": "In r²SCAN, the Ru vacancy binds this guest by 3.53 eV. In r²SCAN, the Si vacancy binds this guest by 4.29 eV. With vacancies in equilibrium, r²SCAN has at most about 10^-30 of the guests as interstitials at 400 °C. So a measured diffusivity would be that much lower, unless the guest moves faster with vacancies, which wasn't calculated. Such traps lower the effective diffusivity, but not the steady permeation by interstitials.", "values": {"migration barrier in all three dimensions, eV": {"static": {"r²SCAN": 1.08, "r²SCAN+rVV10": 1.08, "PBEsol": 1.02, "RPBE": 0.98}, "with zero-point energies": {"r²SCAN": 1.07, "r²SCAN+rVV10": 1.07, "PBEsol": 1.02, "RPBE": 0.97}}, "agreement": "r²SCAN, r²SCAN+rVV10, PBEsol and RPBE put the lowest static barrier from 0.98 to 1.08 eV, a spread of 9% of r²SCAN's value.", "diffusivity": {"log₁₀ D, with D in m²/s": {"100 °C": {"r²SCAN": -21.6, "r²SCAN+rVV10": -21.7, "PBEsol": -20.9, "RPBE": -20.2}, "400 °C": {"r²SCAN": -15.1, "r²SCAN+rVV10": -15.1, "PBEsol": -14.7, "RPBE": -14.3}, "800 °C": {"r²SCAN": -12.1, "r²SCAN+rVV10": -12.1, "PBEsol": -11.8, "RPBE": -11.6}}, "activation energy at 400 °C, eV": {"r²SCAN": 1.08, "r²SCAN+rVV10": 1.08, "PBEsol": 1.03, "RPBE": 0.98}, "log₁₀ D₀ at 400 °C, with D₀ in m²/s": {"r²SCAN": -7.0, "r²SCAN+rVV10": -7.0, "PBEsol": -7.0, "RPBE": -7.0}}, "log₁₀ of the permeability, in atoms m⁻¹ s⁻¹": {"under S₂": {"100 °C": {"r²SCAN": -80.1, "r²SCAN+rVV10": -79.0, "PBEsol": -71.5, "RPBE": -74.6}, "400 °C": {"r²SCAN": -36.6, "r²SCAN+rVV10": -36.0, "PBEsol": -31.9, "RPBE": -33.6}, "800 °C": {"r²SCAN": -16.4, "r²SCAN+rVV10": -16.0, "PBEsol": -13.4, "RPBE": -14.5}}, "under H₂S and H₂": {"100 °C": {"r²SCAN": -88.0, "r²SCAN+rVV10": -86.9, "PBEsol": -81.4, "RPBE": -82.0}, "400 °C": {"r²SCAN": -40.0, "r²SCAN+rVV10": -39.3, "PBEsol": -36.3, "RPBE": -36.6}, "800 °C": {"r²SCAN": -17.6, "r²SCAN+rVV10": -17.2, "PBEsol": -15.3, "RPBE": -15.5}}}}, "the lowest form, in r²SCAN": {"form": "The guest lies 1.48 Å from the nearest site, which is one of Si.", "guest's nearest atoms' distances, Å": {"Si": [2.07, 2.07], "Ru": [2.2, 2.2, 2.38, 2.38]}, "guest's Bader charge, e": -1.32, "guest's Bader volume, Å³": 13.5, "quanta of the guest's vibrations, meV": [39, 55, 58], "relaxation volume, Å³": 25.0, "strain energy of the fixed cell, eV": 0.41, "atoms around the guest (x y z from it, Å)": "Si -0.32 0.00 2.05; Si -0.32 0.00 -2.05; Ru 1.24 -1.82 0.00; Ru 1.24 1.82 0.00; Ru -1.78 1.59 0.00; Ru -1.78 -1.59 0.00; Si 2.63 0.00 -1.43; Si 2.63 0.00 1.43; Si -0.28 -3.01 -1.50; Si -0.28 -3.01 1.50; Si -0.28 3.01 -1.50; Si -0.28 3.01 1.50"}, "the highest saddle for travel in all three dimensions, in r²SCAN": {"on a hop in which": "the guest moves 1.67 Å", "form": "The guest lies 1.54 Å from the nearest site, which is one of Si.", "guest's nearest atoms' distances, Å": {"Si": [2.02, 2.29, 2.29], "Ru": [2.08, 2.08]}, "guest's Bader charge, e": -1.41, "guest's Bader volume, Å³": 13.7, "quanta of the guest's vibrations across the path, meV": [60, 75], "relaxation volume, Å³": 25.2, "strain energy of the fixed cell, eV": 0.41, "atoms around the guest (x y z from it, Å)": "Si 1.43 0.00 1.43; Ru -0.41 2.00 -0.41; Ru -0.41 -2.00 -0.41; Si -1.97 0.00 1.16; Si 1.16 0.00 -1.97; Si -1.90 0.00 -1.90; Ru 2.55 -1.53 -0.37; Ru -0.37 1.53 2.55; Ru -0.37 -1.53 2.55; Ru 2.55 1.53 -0.37; Si 1.12 -3.03 1.12; Si 1.12 3.03 1.12"}, "path": {"about": "These hops can be repeated without end, with any steps between forms that differ by under 0.35 Å, which are taken to have no barrier and aren't listed. Energies here are r²SCAN's with the quicker settings, which can be 0.1 eV or more off, over form A, which is the lowest. A form with no energy wasn't fully relaxed in DFT, and its shape may be a learned potential's.", "forms": {"A": {"energy, eV": 0.0, "form": "The guest lies 1.48 Å from the nearest site, which is one of Si.", "guest's nearest atoms' distances, Å": {"Si": [2.07, 2.07], "Ru": [2.2, 2.2, 2.38, 2.38]}}}, "hops": [{"from": "A", "to": "A", "top, eV": null, "note": "No saddle was shown to join these forms. The path is a learned potential's or a straight one, which DFT checked only by single points."}, {"from": "A", "to": "A", "in which": "the guest moves 1.67 Å", "top, eV": 0.99}]}, "notes_on_the_results": {"doubts": ["The fixed cell holds 0.41 eV of strain with the lowest interstitial, and in a larger one its energy would probably be lower by half of that or more.", "The fixed cell holds 0.41 eV of strain with the highest saddle, and in a larger one its energy would probably be lower by half of that or more."]}, "run_times": ["a perfect crystal, relaxed in r²SCAN in VASP, 4 runs (2 atoms): 43 to 171 s each on 32 vCPUs (AMD EPYC, Intel Xeon).", "a perfect crystal, relaxed in PBEsol in VASP, 3 runs (2 atoms): 35 to 61 s each on 32 vCPUs (AMD EPYC, Intel Xeon).", "a perfect crystal, relaxed in RPBE in VASP, 3 runs (2 atoms): 33 to 104 s each on 32 vCPUs (AMD EPYC, Intel Xeon).", "a perfect crystal, relaxed in r²SCAN+rVV10 in VASP, 3 runs (2 atoms): 77 to 169 s each on 32 vCPUs (AMD EPYC, Intel Xeon).", "a reference gas, relaxed in r²SCAN in VASP, with its vibrations, 3 runs (2 to 3 atoms): 197 to 384 s each on 16 vCPUs (AMD EPYC).", "a reference gas, relaxed in PBEsol in VASP, with its vibrations, 3 runs (2 to 3 atoms): 159 to 232 s each on 16 vCPUs (AMD EPYC).", "a reference gas, relaxed in RPBE in VASP, with its vibrations, 3 runs (2 to 3 atoms): 90 to 222 s each on 16 vCPUs (AMD EPYC, Intel Xeon).", "a reference gas, relaxed in r²SCAN+rVV10 in VASP, with its vibrations, 3 runs (2 to 3 atoms): 550 to 1,131 s each on 16 vCPUs (AMD EPYC, Intel Xeon).", "single points in r²SCAN and r²SCAN+rVV10 in VASP, with Bader charges by critic2, and r²SCAN's levels on the fine mesh, 3 runs (108 to 109 atoms): 3,096 to 3,813 s each on 32 vCPUs (AMD EPYC).", "a PBEsol single point in VASP, on the coarse mesh, 3 runs (108 to 109 atoms): 411 to 669 s each on 16 vCPUs (AMD EPYC, Intel Xeon).", "a RPBE single point in VASP, on the coarse mesh, 3 runs (108 to 109 atoms): 646 to 731 s each on 16 vCPUs (AMD EPYC, Intel Xeon).", "a search for forms and paths with the learned potential PET-OMat-S 1.0, which only proposes structures (109 atoms): 422 s on 8 vCPUs (AMD EPYC).", "a search for forms and paths with the learned potential PET-MAD-S 1.6, which only proposes structures (109 atoms): 995 s on 8 vCPUs (AMD EPYC).", "the choice of the next runs, with any further paths from the learned potential PET-OMat-S 1.0, 4 runs: 1 to 34 s each on 4 vCPUs (AMD EPYC, Intel Xeon).", "a r²SCAN single point in VASP, to screen a proposed structure, 3 runs (109 atoms): 444 to 596 s each on 16 vCPUs (AMD EPYC).", "a r²SCAN relaxation in VASP, with the guest's force constants (109 atoms): 1,977 s on 32 vCPUs (Intel Xeon).", "a r²SCAN search for a saddle in VASP, with the guest's force constants and a descent to its ends (109 atoms): 3,086 s on 32 vCPUs (AMD EPYC).", "PBEsol single points in VASP, with and without spin, 2 runs (109 atoms): 1,392 to 1,407 s each on 16 vCPUs (AMD EPYC)."]}